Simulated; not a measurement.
{"property": "segregation of a dopant, solute or vacancy to a planar fault", "host": "Ru", "host_structure": "hcp", "fault": "coherent twin boundary on (1 0 -1 2)", "guest": "Zr on a site of Ru", "series": ["Guests on sites of Ru at the coherent twin boundary on (1 0 -1 2) in hcp Ru"], "definition": "A segregation energy is that of the cell with the guest at a site, less that with it at the reference, 8.2 Å from the fault's middle. A negative one means that the fault binds the guest. The crystal is mirrored across the boundary.", "method": "r²SCAN, with plane waves and PAW, in a fixed periodic cell of 264 sites, in which the faults lie 17 Å apart and the guest 10.3 Å from its images. The learned potential PET-MAD, which knows no charge, relaxed 15 starts, with the guest or its neighbours pushed off each site. r²SCAN relaxed every atom, from each ideal site, keeping each start's symmetry. The plane waves faded out smoothly about a cutoff of 450 eV, with Gaussian smearing of 0.2 eV, and energies are taken to zero width. It was relaxed on 3×3×1 k-points, and its energy is on 6×6×2. The DFT code's search for lower electronic states ran on each final structure, on the coarser mesh, and included magnetic ones. PBEsol and RPBE repeated the main sites as single points on r²SCAN's structures, at 360 and 360 eV. The structures were scaled by 0.996 for PBEsol and 1.011 for RPBE, which brings the pure host to that functional's own volume. There is no spin–orbit coupling, and no vibration or temperature. Neighbours are listed out to 3.22 Å, or to 1.22 times the nearest one's distance if that is more.", "known_errors": "These segregation energies haven't been checked against measurements. Wider or longer cells, or denser k-meshes, moved the energies of ten substitutional solutes in nonmagnetic elemental metals by 0.005 eV (5%) on average, and at most by 0.02. Larger cells weren't tried in compounds. A search with three times the starts and no symmetry changed one of 13 cases drawn at random, none of them an interstitial, by over 0.01 eV. That was Ni in TiN, by 0.06, which can leave its site in several directions. A metal's expansion is an estimate, corrected by the finer mesh's stress and a guessed stiffness, and can differ by 0.05 Å from its relaxed structure's.", "segregation_energy_on_the_tighter_site_in_the_fault's_middle_plane_eV": {"r2SCAN": 0.263, "PBEsol": 0.263, "RPBE": 0.262}, "agreement": "The methods agree on the sign. They span 0.001, or 0% of their mean size.", "lowest_site_near_the_fault": {"height_ang": 0.0, "segregation_energy_eV": {"r2SCAN": -1.05, "PBEsol": -1.063, "RPBE": -0.967}}, "sites": [{"height_ang": 0.0, "segregation_energy_eV": {"r2SCAN": 0.263, "PBEsol": 0.263, "RPBE": 0.262}, "r2SCAN": {"without_the_guest": {"neighbours_ang": "4 Ru at 2.530, 1 Ru at 2.589, 4 Ru at 2.641, 2 Ru at 2.704", "bader_charge_e": -0.01}, "neighbours_ang": "4 Ru at 2.587, 1 Ru at 2.694, 4 Ru at 2.702, 2 Ru at 2.809", "move_off_the_site_ang": 0.0, "bader_charge_e": 1.49, "segregation_on_the_coarser_mesh_eV": 0.267}}, {"height_ang": 0.0, "segregation_energy_eV": {"r2SCAN": -1.05, "PBEsol": -1.063, "RPBE": -0.967}, "r2SCAN": {"without_the_guest": {"neighbours_ang": "1 Ru at 2.589, 4 Ru at 2.669, 2 Ru at 2.704, 4 Ru at 2.928, 2 Ru at 2.934", "bader_charge_e": 0.01}, "neighbours_ang": "1 Ru at 2.628, 2 Ru at 2.733, 4 Ru at 2.795, 4 Ru at 2.959, 2 Ru at 2.977", "move_off_the_site_ang": 0.01, "bader_charge_e": 1.62, "segregation_on_the_coarser_mesh_eV": -1.04}}, {"height_ang": -1.31, "segregation_energy_eV": {"r2SCAN": -0.385}, "r2SCAN": {"without_the_guest": {"neighbours_ang": "1 Ru at 2.619, 2 Ru at 2.641, 2 Ru at 2.647, 2 Ru at 2.669, 2 Ru at 2.704, 2 Ru at 2.715, 1 Ru at 2.802", "bader_charge_e": -0.01}, "neighbours_ang": "2 Ru at 2.666, 1 Ru at 2.725, 2 Ru at 2.747, 2 Ru at 2.756, 2 Ru at 2.776, 2 Ru at 2.811, 1 Ru at 2.949", "move_off_the_site_ang": 0.11, "bader_charge_e": 1.58, "segregation_on_the_coarser_mesh_eV": -0.39}}, {"height_ang": -7.66, "segregation_energy_eV": {"r2SCAN": 0.018}, "r2SCAN": {"without_the_guest": {"neighbours_ang": "3 Ru at 2.635, 2 Ru at 2.644, 1 Ru at 2.652, 4 Ru at 2.704, 2 Ru at 2.709", "bader_charge_e": 0.0}, "neighbours_ang": "3 Ru at 2.703, 3 Ru at 2.721, 6 Ru at 2.765", "move_off_the_site_ang": 0.01, "bader_charge_e": 1.57, "segregation_on_the_coarser_mesh_eV": 0.03}}, {"height_ang": -8.18, "role": "the reference", "stands_at_eV": 0.0, "r2SCAN": {"without_the_guest": {"neighbours_ang": "4 Ru at 2.637, 2 Ru at 2.654, 2 Ru at 2.697, 2 Ru at 2.704, 2 Ru at 2.709", "bader_charge_e": 0.0}, "neighbours_ang": "1 Ru at 2.706, 3 Ru at 2.712, 2 Ru at 2.721, 4 Ru at 2.764, 2 Ru at 2.768", "move_off_the_site_ang": 0.0, "bader_charge_e": 1.58}}], "relaxation_volume_at_the_reference_from_the_cell's_pressure_r2SCAN_ang3": 6.7, "clean_fault_r2SCAN": {"energy_mJ_per_m2": 981, "expansion_along_the_normal_ang": 0.09, "volume_for_each_site_ang3": 13.57}, "perfect_crystal_r2SCAN": {"space_group": "P6_3/mmc (194)", "unstrained_cell_to_which_the_indices_refer": {"a_ang": 2.704, "b_ang": 2.704, "c_ang": 4.263, "alpha": 90.0, "beta": 90.0, "gamma": 120.0}, "bulk_modulus_at_fixed_shape_and_sites_GPa": 338}, "structures_r2SCAN": {"about": "The atoms are those nearest the guest, in Å from it, with z along the fault's normal.", "cell_ang": [[8.113, -6.333, 0.0], [8.113, 6.333, 0.0], [0.0, 0.0, 34.85]], "at_a_height_of_0.0_ang": ["Zr 0.000 0.000 0.000", "Ru -1.402 -0.895 -1.981", "Ru -1.402 -0.895 1.981", "Ru 1.402 -0.895 -1.981", "Ru 1.402 -0.895 1.981", "Ru 0.000 -2.694 0.000", "Ru -1.390 1.899 -1.327", "Ru -1.390 1.899 1.327", "Ru 1.390 1.899 -1.327", "Ru 1.390 1.899 1.327", "Ru 2.809 0.008 0.000", "Ru -2.809 0.008 0.000", "Ru 0.000 0.854 -3.426", "Ru 0.000 0.854 3.426", "Ru 2.679 -2.577 0.000", "Ru -2.679 -2.577 0.000", "Ru 0.000 3.729 0.000", "Ru 0.000 -2.871 -2.914", "Ru 0.000 -2.871 2.914", "Ru -2.703 0.874 -3.462", "Ru -2.703 0.874 3.462", "Ru 2.703 0.874 -3.462", "Ru 2.703 0.874 3.462", "Ru 0.000 3.448 -2.929", "Ru 0.000 3.448 2.929", "Ru 4.068 -0.891 -1.968", "Ru 4.068 -0.891 1.968", "Ru -4.068 -0.891 -1.968", "Ru -4.068 -0.891 1.968", "Ru -2.721 3.765 0.000"], "at_the_reference": ["Zr 0.000 0.000 0.000", "Ru 0.000 2.652 0.538", "Ru -1.389 0.881 2.155", "Ru 1.389 0.881 2.155", "Ru 0.000 -0.286 -2.699", "Ru 1.385 -2.069 -1.097", "Ru -1.385 -2.069 -1.097", "Ru 1.377 -1.782 1.599", "Ru -1.377 -1.782 1.599", "Ru 2.766 0.006 -0.005", "Ru -2.766 0.006 -0.005", "Ru -1.387 1.762 -1.622", "Ru 1.387 1.762 -1.622", "Ru 0.000 -0.861 3.645", "Ru -2.694 2.580 0.522", "Ru 2.694 2.580 0.522", "Ru 2.695 -0.283 -2.622", "Ru -2.695 -0.283 -2.622", "Ru 0.000 -3.736 0.519", "Ru 0.000 2.864 3.156", "Ru 0.000 -2.863 -3.163", "Ru 2.708 -0.866 3.669", "Ru -2.708 -0.866 3.669", "Ru -1.349 4.322 -1.066", "Ru 1.349 4.322 -1.066", "Ru -4.058 0.858 2.112", "Ru 4.058 0.858 2.112", "Ru 2.707 -3.757 0.519", "Ru -2.707 -3.757 0.519", "Ru 4.062 -2.025 -1.079"]}, "run_times": ["r²SCAN relaxation of the perfect crystal, in the DFT code (2 atoms): 19 s on 8 vCPUs (AMD EPYC).", "a search of a boundary's structures on the learned potential PET-MAD (44 atoms): 78 s on 16 vCPUs (AMD EPYC).", "r²SCAN relaxation of a fault, with single points of it and of the perfect crystal, in the DFT code (44 atoms): 1,285 s on 16 vCPUs (AMD EPYC).", "a search of a guest's sites and forms on the learned potential PET-MAD (264 atoms): 94 s on 16 vCPUs (AMD EPYC).", "r²SCAN runs of the wide cell without a guest, in the DFT code, 2 runs (264 atoms): 813 to 1,446 s each on 16 vCPUs (AMD EPYC, Intel Xeon).", "r²SCAN relaxation and single point of a guest at one site, in the DFT code, 5 runs (264 atoms): 172 to 194 s each on one H200.", "PBEsol search for the perfect crystal's volume, in the DFT code (2 atoms): 7 s on 8 vCPUs (AMD EPYC).", "PBEsol single points on r²SCAN's structures, in the DFT code, 3 runs (264 atoms): 2,276 to 3,436 s each on 32 vCPUs (AMD EPYC, Intel Xeon).", "RPBE search for the perfect crystal's volume, in the DFT code (2 atoms): 9 s on 8 vCPUs (AMD EPYC).", "RPBE single points on r²SCAN's structures, in the DFT code, 3 runs (264 atoms): 2,302 to 2,850 s each on 32 vCPUs (AMD EPYC, Intel Xeon)."]}